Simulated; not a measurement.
{"property": "cleavage with guests", "host": "Mo", "host_structure": "bcc", "plane": "(1 0 0)", "guest": "P on Mo sites", "coverage": "2.52 per nm², which is 1 in 4 of the plane's own cells", "series": ["The cleavage of bcc Mo on (1 0 0), with guests on Mo sites, 1 in 4 cells", "The cleavage of bcc Mo on (1 0 0), with P on Mo sites"], "definition": "The guests lie in an ordered sheet at the cut. The work of separation is the energy to part the crystal at a cut, per unit area, and so is the sum of the two new faces' energies. The rigid one moves the two sides apart with no atom relaxed, and the traction is its slope with the opening. The relaxed work's change for each guest is the guest's energy on the new face less that in the crystal, which is the segregation energy in Rice and Wang's theory of embrittlement. A negative one weakens the crystal. The number of guests is fixed, as in a fast fracture, and every cell is neutral. The relaxed work takes them from their lowest form in the crystal to their lowest on a face, and the rigid one parts the crystal as it has relaxed around them. The rigid values are those of one cut. The cut one layer further along, or one that leaves the guests on the other half, can be weaker. Other defects of the same atoms in the crystal, such as an interstitial guest beside a vacancy, weren't searched, and may be lower. The z axis is the plane's normal, so a slab's upper face is (1 0 0).", "method": "r²SCAN in VASP 6.6.1 (a patched build), on 40 sites that are 15.8 Å thick, in a cell of 6.30 × 6.30 Å, with about 12.5 Å of vacuum once they're apart. The learned potential PET-MAD ranked the plane's cuts, of which r²SCAN's lowest was taken, and searched the clean faces for a reconstruction in this cell. It then relaxed the guest from the faces' outermost Mo sites, and from each sort of Mo site in the crystal, in 23 relaxations. r²SCAN relaxed the lowest forms, and every value and structure here is DFT's. In the crystal the plane's lattice and the cell's lean were held, and its height relaxed on the coarser mesh, so the traction at no opening isn't quite zero. The guest was given no moment of its own in its relaxations. In the guest's relaxations, the host's own atoms were given moments only on a face whose clean form has some. Proposed forms in which a layer peels off, or a whole dense plane of a clean face slides onto other sites, were left out, since in a metastable crystal they begin another phase. The slab's middle, with 8 of its atoms, was held as in the crystal. The rest was relaxed on 18 k-points, and the energy is on 49 k-points, with Methfessel–Paxton smearing of 0.16 eV and, where its faces differ, a dipole correction. A relaxation had that only if the slab has a gap and its two vacuum levels differ by over 1 eV. The closed cell has the same points in the plane, and its cut was opened by lengthening its third vector, with fewer points along that as it opens, which can move the curve's tail by up to 3% of the work. All values are from plane waves to 600 eV and the PAW datasets Mo_sv_GW and P_h. Stresses were corrected for the basis's Pulay stress. Moments, parallel on each face, were tried on any d elements among the atoms that lose bonds. A magnetic state is given if it's over 4 meV lower, so where moments are just setting in, a traction can be too high by a few per cent of the peak. PBEsol, RPBE and r²SCAN+rVV10 repeated the key energies, and the traction at r²SCAN's peak, as single points on its structures, strained to their own lattices, but for r²SCAN+rVV10, which is on r²SCAN's. The other functionals had the starting moments of r²SCAN's magnetic states, and tried no others. Bader's charges are from critic2. Neighbours are listed out to 3.33 Å, or to 1.22 times the nearest one's distance if that is more, and gaps are those on the k-mesh. There is no spin–orbit coupling, zero-point motion or temperature.", "known_errors": "On the cases calculated so far, the main method missed its check against published measurements, most of them taken from abstracts or at second hand: against solutes' measured enthalpies of segregation to elements' surfaces, the sign was right in 63 of 69. The size was off by 85% (0.33 eV) at the median of 30, and typically 1.7 times the measured one, and the order was right in 87% of the pairs whose measurements differ by over 30%. In a few tests, a finer k-mesh, a thicker slab or single points in a second code, our DFT code, moved a guest's change in the relaxed work by about 0.01 eV, or under 1% of its cell's work. A harder search of 9 random cases moved none by over 0.01 eV. Those forms are included, but a face, or a guest on a site, may have a lower one too. The changes in the rigid work and the traction depend far more on the guest's form, and on how it lies to the cut: with N in AlN, two equally low forms give the first as 0.0 and −1.0 eV. ", "doubts": ["Some of these results are doubtful; see the notes after them."], "change_in_the_relaxed_work_eV_per_guest": {"r2SCAN": -2.24, "PBEsol": -1.99, "RPBE": -2.05, "r2SCAN+rVV10": -2.26}, "agreement_on_that_change": "The methods agree on the sign. They span 0.27 eV, or 13% of their mean size.", "change_in_the_relaxed_work_percent": {"r2SCAN": -13.3, "PBEsol": -11.5, "RPBE": -13.7, "r2SCAN+rVV10": -12.2}, "change_in_the_rigid_work_eV_per_guest": {"r2SCAN": -2.32, "PBEsol": -1.97, "RPBE": -2.09, "r2SCAN+rVV10": -2.34}, "change_in_the_peak_traction_percent": {"r2SCAN": -9.1, "PBEsol": -6.0, "RPBE": -7.8, "r2SCAN+rVV10": -8.9}, "agreement_on_the_traction's_change": "The methods agree on the sign. They span 3.1 percentage points, or 39% of their mean size.", "relaxed_work_of_separation_J_per_m2": {"with_guests": {"r2SCAN": 5.9, "PBEsol": 6.27, "RPBE": 5.14, "r2SCAN+rVV10": 6.57}, "clean": {"r2SCAN": 6.81, "PBEsol": 7.08, "RPBE": 5.96, "r2SCAN+rVV10": 7.48}}, "peak_traction_GPa": {"with_guests": {"r2SCAN": 39.0, "PBEsol": 39.7, "RPBE": 34.3, "r2SCAN+rVV10": 40.6}, "clean": {"r2SCAN": 42.9, "PBEsol": 42.2, "RPBE": 37.1, "r2SCAN+rVV10": 44.6}}, "cut": {"bonds_broken_in_the_cell": "16 Mo–Mo of 2.73 Å, 8 Mo–Mo of 3.15 Å", "outermost_atoms": "4 Mo on both faces", "gap_between_its_atomic_planes_ang": 1.58}, "perfect_crystal_r2SCAN": {"space_group": "Im-3m (229)", "conventional_cell_to_which_the_indices_refer": {"a_ang": 3.151}, "atoms": [{"element": "Mo", "neighbours_ang": "8 Mo at 2.729, 6 Mo at 3.151", "bader_charge_e": 0.0}]}, "guest_in_the_crystal_r2SCAN": {"distance_from_the_cut's_middle_ang": 0.78, "neighbours_ang": "8 Mo at 2.717, 2 Mo at 3.120, 4 Mo at 3.151", "bader_charge_e": -1.0, "expansion_along_the_normal_on_the_coarser_mesh_ang": -0.04, "that_on_the_finer_mesh_estimated_from_its_remaining_stress_ang": -0.08, "starts_on_the_coarser_mesh": [{"start": "one of the search's", "ended": "as the one given"}], "structure": {"cell_ang": [[6.303, 0.0, 0.0], [0.0, 6.303, 0.0], [0.0, 0.0, 15.713]], "atoms_ang": ["Mo 1.579 -1.579 0.775", "Mo 3.151 -3.151 2.334", "Mo 4.728 -4.728 3.917", "Mo 6.303 -6.303 5.476", "Mo 7.878 -7.878 7.071", "Mo 9.454 -9.454 8.663", "Mo 11.031 -11.031 10.225", "Mo 12.606 -12.606 11.812", "Mo 14.184 -14.184 13.367", "Mo 1.579 1.579 0.775", "Mo 3.151 0.000 2.346", "Mo 4.728 -1.575 3.917", "Mo 6.303 -3.151 5.497", "Mo 7.878 -4.727 7.071", "Mo 9.454 -6.303 8.645", "Mo 11.031 -7.878 10.225", "Mo 12.606 -9.454 11.796", "Mo 14.184 -11.027 13.367", "Mo 15.757 -12.606 14.928", "Mo 4.724 -1.579 0.775", "Mo 6.303 -3.151 2.346", "Mo 7.878 -4.728 3.917", "Mo 9.454 -6.303 5.497", "Mo 11.030 -7.878 7.071", "Mo 12.606 -9.454 8.645", "Mo 14.180 -11.031 10.225", "Mo 15.757 -12.606 11.796", "Mo 17.330 -14.184 13.367", "Mo 18.908 -15.757 14.928", "Mo 4.724 1.579 0.775", "Mo 6.303 0.000 2.330", "Mo 7.878 -1.575 3.917", "Mo 9.454 -3.151 5.479", "Mo 11.030 -4.727 7.071", "Mo 12.606 -6.303 8.666", "Mo 14.180 -7.878 10.225", "Mo 15.757 -9.454 11.808", "Mo 17.330 -11.027 13.367", "Mo 18.908 -12.606 14.928", "P 15.757 -15.757 14.928"]}}, "guest_on_a_face_r2SCAN": {"face": "upper", "height_over_the_host's_outermost_atom_ang": -0.12, "neighbours_ang": "1 Mo at 2.543, 1 Mo at 2.576, 1 Mo at 2.587, 1 Mo at 2.617, 1 Mo at 2.837, 1 Mo at 2.879, 1 Mo at 2.946", "bader_charge_e": -0.98, "work_function_eV": {"upper_face": 3.53, "lower_face": 3.97}, "starts_on_the_coarser_mesh": [{"start": "one of the search's", "ended": "as the one given"}, {"start": "one of the search's", "energy_eV": 0.0}], "structure": {"cell_ang": [[6.303, 0.0, 0.0], [0.0, 6.303, 0.0], [0.0, 0.0, 26.7]], "atoms_ang": ["Mo 1.746 -1.394 6.359", "Mo 3.146 -3.157 7.792", "Mo 4.732 -4.722 9.408", "Mo 6.305 -6.301 10.954", "Mo 7.878 -7.878 12.553", "Mo 9.454 -9.454 14.128", "Mo 11.027 -11.028 15.725", "Mo 12.595 -12.614 17.226", "Mo 14.164 -14.150 18.901", "Mo 1.405 1.403 6.359", "Mo 3.163 0.011 7.791", "Mo 4.728 -1.574 9.409", "Mo 6.302 -3.148 10.955", "Mo 7.878 -4.727 12.553", "Mo 9.454 -6.303 14.128", "Mo 11.027 -7.881 15.733", "Mo 12.596 -9.445 17.247", "Mo 14.157 -11.057 18.830", "Mo 15.718 -12.454 20.259", "Mo 4.557 -1.747 6.361", "Mo 6.314 -3.140 7.792", "Mo 7.879 -4.727 9.407", "Mo 9.459 -6.303 10.955", "Mo 11.030 -7.878 12.553", "Mo 12.606 -9.454 14.128", "Mo 14.184 -11.027 15.711", "Mo 15.768 -12.613 17.242", "Mo 17.347 -14.165 18.983", "Mo 19.109 -15.789 20.271", "Mo 4.907 1.749 6.359", "Mo 6.296 -0.007 7.791", "Mo 7.884 -1.571 9.408", "Mo 9.453 -3.153 10.955", "Mo 11.030 -4.727 12.553", "Mo 12.606 -6.303 14.128", "Mo 14.183 -7.882 15.722", "Mo 15.758 -9.454 17.316", "Mo 17.361 -11.049 18.921", "Mo 18.859 -12.649 20.262", "P 15.683 -15.813 20.151"]}}, "clean_slab_r2SCAN": {"work_function_eV": 3.97, "largest_move_from_the_crystal's_sites_ang": 0.27, "gain_over_the_plane's_own_cell_by_reconstructing_J_per_m2": 0.15}, "rigid_opening_with_guests_r2SCAN": {"columns": ["opening_ang", "energy_J_per_m2", "traction_GPa", "largest_moment_muB"], "rows": ["0 | 0.0 | 0.77 | –", "0.25 | 0.442 | 29.5 | –", "0.45 | 1.132 | 37.8 | –", "0.58 | 1.635 | 39.0 | –", "0.65 | 1.907 | 38.7 | –", "0.9 | 2.835 | 35.1 | –", "1.4 | 4.324 | 24.4 | –", "2.2 | 5.662 | 10.7 | 0.62", "apart | 6.638 | – | 0.71"]}, "rigid_opening_clean_r2SCAN": {"columns": ["opening_ang", "energy_J_per_m2", "traction_GPa", "largest_moment_muB"], "rows": ["0 | 0.0 | -0.46 | –", "0.25 | 0.418 | 31.0 | –", "0.45 | 1.153 | 40.9 | –", "0.65 | 2.0 | 42.9 | –", "0.9 | 3.052 | 40.6 | –", "1.4 | 4.792 | 29.3 | –", "2.2 | 6.391 | 12.4 | 0.62", "apart | 7.573 | – | 0.74"]}, "notes_on_the_results": {"doubts": ["From either of two starts, a single point for PBEsol's value kept under half the moments of the state that it repeats, so it may be another magnetic state's.", "From either of two starts, a single point for RPBE's value kept under half the moments of the state that it repeats, so it may be another magnetic state's.", "r²SCAN gave the host's atoms at the faces moments of up to 0.74 μB, though the crystal isn't a magnet. It tends to overstate metals' magnetism."]}, "run_times": ["r²SCAN relaxation of the crystal, in VASP (1 atoms): 178 s on 16 vCPUs (AMD EPYC).", "a search of cuts and their faces on the learned potential PET-MAD (10 atoms): 68 s on 16 vCPUs (Intel Xeon).", "r²SCAN relaxation of a slab, in VASP (10 atoms): 504 s on 16 vCPUs (AMD EPYC).", "r²SCAN trial of moments, in VASP (10 atoms): 2,384 s on 16 vCPUs (AMD EPYC).", "r²SCAN relaxation of a slab, from a shake, in VASP (10 atoms): 1,091 s on 16 vCPUs (AMD EPYC).", "a search of faces in a wider cell on the learned potential PET-MAD (40 atoms): 252 s on 16 vCPUs (Intel Xeon).", "r²SCAN relaxation of a slab, in VASP, 4 runs (40 atoms): 1,081 to 8,210 s each on 32 vCPUs (AMD EPYC).", "r²SCAN trial of moments, in VASP (40 atoms): 6,161 s on 32 vCPUs (AMD EPYC).", "r²SCAN relaxation of a slab, from a shake, in VASP (40 atoms): 6,433 s on 32 vCPUs (AMD EPYC).", "a search of a guest's sites on the learned potential PET-MAD (40 atoms): 127 s on 16 vCPUs (AMD EPYC).", "r²SCAN single point of the closed cell, in VASP, 3 runs (40 atoms): 1,000 to 1,833 s each on 32 vCPUs (AMD EPYC).", "r²SCAN single point of a slab, in VASP, 4 runs (40 atoms): 3,921 to 15,197 s each on 32 vCPUs (AMD EPYC, Intel Xeon).", "r²SCAN single point of a partly opened cut, in VASP, 13 runs (40 atoms): 1,179 to 7,941 s each on 32 vCPUs (AMD EPYC, Intel Xeon).", "PBEsol relaxation of the crystal, in VASP (1 atoms): 78 s on 16 vCPUs (AMD EPYC).", "PBEsol single point of the closed cell, in VASP, 2 runs (40 atoms): 852 to 855 s each on 32 vCPUs (AMD EPYC, Intel Xeon).", "PBEsol single point of a slab, in VASP, 6 runs (40 atoms): 1,994 to 11,685 s each on 32 vCPUs (AMD EPYC, Intel Xeon).", "PBEsol single point of a partly opened cut, in VASP, 2 runs (40 atoms): 907 to 960 s each on 32 vCPUs (AMD EPYC, Intel Xeon).", "RPBE relaxation of the crystal, in VASP (1 atoms): 36 s on 16 vCPUs (AMD EPYC).", "RPBE single point of the closed cell, in VASP, 2 runs (40 atoms): 942 to 987 s each on 32 vCPUs (AMD EPYC, Intel Xeon).", "RPBE single point of a slab, in VASP, 6 runs (40 atoms): 1,734 to 5,102 s each on 32 vCPUs (AMD EPYC, Intel Xeon).", "RPBE single point of a partly opened cut, in VASP, 2 runs (40 atoms): 846 to 847 s each on 32 vCPUs (AMD EPYC).", "r²SCAN+rVV10 single point of the closed cell, in VASP, 2 runs (40 atoms): 1,165 to 1,224 s each on 32 vCPUs (AMD EPYC).", "r²SCAN+rVV10 single point of a slab, in VASP, 4 runs (40 atoms): 1,966 to 7,694 s each on 32 vCPUs (AMD EPYC).", "r²SCAN+rVV10 single point of a partly opened cut, in VASP, 2 runs (40 atoms): 1,623 to 1,807 s each on 32 vCPUs (AMD EPYC).", "r²SCAN relaxation of the crystal with its guest, in VASP (40 atoms): 2,290 s on 32 vCPUs (AMD EPYC)."]}